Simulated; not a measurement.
{"reaction": "VCl4 + SiCl2 → V(SiCl3)Cl3", "what": "Insertion in the gas: SiCl2 inserts into the V–Cl bond.", "about": "One reaction of two uncharged molecules in the gas. The first is a precursor for atomic layer or chemical vapour deposition, a fragment of one or the product of its earlier exchanges, and the other a co-reactant, etchant, by-product or radical that it may meet. Such reactions run where doses overlap, and are only analogues of those on a surface. The reaction was listed by rule, so the same pair may react faster in another way, and its molecules may never have been made. Each is taken as a monomer, though some, such as BH3 and many of Al's, dimerise. Formulas show which atoms are joined, and no multiple bonds.", "method": {"program": "PySCF 2.15.1, in Gaussian basis sets with density fitting. Elements beyond Kr have scalar-relativistic core potentials, and lighter ones no relativity.", "search": "The learned potential OrbMol-v2 searched each molecule's shapes, conformers and spins. It sought the path from random guesses with the bonds half made, and by drawing the free molecules together, and followed each saddle down on both sides. Isomers of one complex are taken to interconvert freely.", "structures": "The lowest few forms of each molecule and the lowest path's saddles were relaxed in ωB97X-D3(BJ), in def2-TZVP with def2-SVP on C and H. So were that path's intermediates, and the reactants' complex and the deepest one where the potential binds them by over 34 kJ/mol, in one whole spin. That functional also gave the harmonic vibrations (by finite differences), the dipoles, the Mayer bond orders and the Hirshfeld charges, whose free atoms are spherical, spin-restricted Hartree–Fock ones.", "energies": "Single points on those structures in def2-TZVPD, with no counterpoise correction. ωB97M-V is the main method, and each molecule has the spin that is lowest in it. Open shells are unrestricted, and so is a singlet saddle, pair's complex or molecule with a partly filled d shell, where ωB97X-D3(BJ) finds that lower. Those states were tested for stability only in that functional, from which the others start. The d⁰ molecules of Cr, Ru and Os were tested too, unless a doubt says otherwise, but are taken as open shells only where all four functionals prefer that by 8 kJ/mol or more, since exact exchange favours it. Other singlet molecules are restricted and untested. r²SCAN has no exact exchange, and usually puts barriers too low. Spin–orbit coupling is left out, but for the levels of free O, OH and halogen atoms, which are from separate first-order PBE0 runs in our DFT code.", "CCSD(T)": "On restricted Hartree–Fock orbitals with a frozen core, in def2-TZVPP, plus MP2's change on going to def2-QZVPP. It isn't extrapolated to a complete basis. Transition metals' outer s and p shells, and the d shells of Ga to Br and In to I, are correlated in these valence bases with no counterpoise correction, which overbinds their saddles and complexes (by up to 26 kJ/mol, or 39%, in a few tests in MP2).", "thermal_terms": "Ideal gases at 1 bar, of rigid rotors with unscaled harmonic vibrations, each in one conformer. The entropy of modes under about 100 cm⁻¹ is damped by Grimme's formula. All the methods share these terms."}, "known_errors": ["Against measurements on small molecules, ωB97M-V missed three of our five marks. Its reaction enthalpies are off by 7 kJ/mol on average (8%) in 27 cases with no transition metal, which passed, and by 20 (24%) in 14 with one, which missed. Its 16 rates of abstraction are off threefold on average, which passed. Its 12 other rates are off twentyfold, and their changes between like cases by 106%, which missed. The worst are its only two of transition metals: Ti(NMe2)4 with NH3 is ten million times too slow, for no known reason, and Fe(CO)4 with H2, which changes spin, 20,000 times too fast. Its 20 activation energies are off by 7 kJ/mol (42%), which missed. In that order CCSD(T), which lacks that Ti case, is off by 6%, 16%, elevenfold, eightfold and 21%. Four more cases have no calculated rate. Nearly all the rates are of silanes and germanes, and none is of Mo, W, Ru, Rh or Ir, nor of an exchange between centres, a silylation, an addition to an oxo or a transfer of O.", "In 47 random cases with a rate, most of them small, a separate search from other random starts gave one over ten times higher in 1 (2%), by 300,000 times, and over ten times lower in 2.", "DFT refines only the potential's lowest saddle for a stage, unless that fails. "], "molecules": {"VCl4": {"spin": "doublet", "reacting_bonds": ["V–Cl 2.12 Å, order 1.20"], "charges_e": ["V +0.34"], "dipole_D": 0.0, "symmetry_number": 12}, "SiCl2": {"spin": "singlet", "dipole_D": 0.89, "symmetry_number": 2}, "V(SiCl3)Cl3": {"spin": "doublet", "reacting_bonds": ["V–Si 2.42 Å, order 0.91", "Si–Cl 2.03 Å, order 1.23"], "charges_e": ["V +0.27", "Si +0.24"], "dipole_D": 1.27, "symmetry_number": 3}}, "the_parted_bond_in_the_product": "V–Cl 3.65 Å, order 0.04", "reaction_enthalpy_at_298_K_kJ_mol": {"ωB97M-V": -131.1, "PW6B95-D3(BJ)": -127.0, "PBE0-D3(BJ)": -138.7, "r²SCAN-D4": -125.2, "CCSD(T)": -128.7, "range": "13.5 kJ/mol, 10% of their mean size", "signs": "agree"}, "of_which_zero_point_kJ_mol": 5.1, "reaction_entropy_at_298_K_J_mol_K": -164.3, "ωB97M-V_reaction_free_energy_at_1_bar_kJ_mol": {"100 °C": -68.5, "200 °C": -50.3, "300 °C": -32.0, "400 °C": -13.7}, "paths": [{"whole_spin": "doublet", "tries": 240, "path": "The lowest found, which DFT didn't confirm whole, so it has no rate. A lower one may exist.", "stages": [{"no_saddle_in_DFT": "The potential has one between the reactants' complex and the product. DFT converged no saddle from it.", "electronic_energy_of_the_potentials_saddle_over_the_free_reactants_kJ_mol": {"ωB97M-V": -9.4, "PW6B95-D3(BJ)": -19.8, "PBE0-D3(BJ)": -23.9, "r²SCAN-D4": -21.2, "range": "14.5 kJ/mol, 78% of their mean size", "signs": "agree"}}]}], "run_times": ["search over shapes, conformers and spins, with the learned potential OrbMol-v2, 3 runs (3 to 8 atoms): 10 to 17 s each on 4 vCPUs (AMD EPYC, Intel Xeon).", "ωB97X-D3(BJ) relaxations and vibrations, and single points in four functionals, in PySCF, 2 runs (5 to 8 atoms): 1,473 to 7,638 s each on 16 vCPUs (AMD EPYC, Intel Xeon).", "ωB97X-D3(BJ) relaxations and vibrations, and single points in four functionals, in PySCF (3 atoms): 74 s on 4 vCPUs (AMD EPYC).", "search for a reaction's path, with the learned potential OrbMol-v2, 2 runs (8 atoms): 141 to 371 s each on 16 vCPUs (AMD EPYC, Intel Xeon).", "ωB97X-D3(BJ) saddle search and vibrations, and single points in four functionals, in PySCF (8 atoms): 12,810 s on 16 vCPUs (Intel Xeon).", "CCSD(T) in a triple-zeta basis, and MP2 in that and a quadruple-zeta one, in PySCF (5 atoms): 1,259 s on 16 vCPUs (Intel Xeon).", "CCSD(T) in a triple-zeta basis, and MP2 in that and a quadruple-zeta one, in PySCF (3 atoms): 32 s on 4 vCPUs (AMD EPYC).", "CCSD(T) in a triple-zeta basis, and MP2 in that and a quadruple-zeta one, in PySCF (8 atoms): 14,879 s on 32 vCPUs (AMD EPYC)."]}